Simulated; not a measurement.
{"formula": "Ag3BiCd2O6", "space_group": "C2/m", "property": "Bader charges", "method": {"name": "r²SCAN, with Bader's analysis of the density", "program": "our DFT code", "known_error": "In our tests on over 100 crystals, our DFT code's and VASP's mean charges of an element differed by 0.01 e in the median, and by about 0.3 e at most, in perchlorates, where our DFT code's match a calculation with all the electrons."}, "notes": ["A Bader charge is not an oxidation state: in a salt it's usually smaller, and in an alloy it also counts how the atoms share the space.", "Our own script averages the atoms' charges, and gives any maximum of the density on a bond between two like atoms of a non-metal or metalloid to those atoms.", "Electrons between the atoms, as in an electride, count as an atom's unless the density has a maximum there.", "The values leave out spin–orbit coupling.", "The remaining notes are on the crystal's structure and ground state.", "r²SCAN puts Cu's and Ag's filled d levels too high, so such a compound's gap is typically 0.8 to 1.5 eV too narrow, and can close."], "structure": {"cell": {"a": 5.835, "b": 10.142, "c": 6.689, "beta": 107.87}, "sites": [["Ag", "2a", 0, 0, 0], ["Ag", "4g", 0, 0.3494, 0], ["Bi", "2d", 0, 0.5, 0.5], ["Cd", "4h", 0, 0.1669, 0.5], ["O", "4i", 0.1289, 0, 0.3253], ["O", "8j", 0.0924, 0.3453, 0.325]], "relaxed_in": "r²SCAN", "starting_structure": "a guess, made by putting other elements into another crystal's structure, and relaxing or resizing it with learned potentials"}, "values": {"mean_charges_e": {"Ag": 0.53, "Bi": 2.54, "Cd": 1.33, "O": -1.13}, "mean_basin_volumes_Å3": {"Ag": 22.4, "Bi": 12.8, "Cd": 14.5, "O": 13.2}}, "ground_state": {"method": "r²SCAN", "program": "our DFT code", "energy_above_hull_meV_per_atom": 0, "magnetic_order": "none"}, "run_times": {"this_property": ["Our DFT code, r²SCAN single point with Bader charges (12 atoms, 567 k-points): 11 s on 16 vCPUs (AMD EPYC)."]}}